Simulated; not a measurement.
{"material": "P-3m1 Mg₃Sb₂(10-11) on F-43m CdSe(100)", "family": "junctions of semiconductors and insulators", "design": {"substrate": "CdSe F-43m", "film": "Mg3Sb2", "fit": 1}, "method": "One abrupt interface between two stoichiometric slabs in vacuum, at 0 K, with the film strained to the substrate. Indices are on the axes of each space group's standard setting. Each crystal was relaxed beforehand in r²SCAN+rVV10 in VASP. The learned potential PET-MAD ranked its faces and endings, and with D3 chose the arrangement, and but for magnetic metals and some other magnets set the film's thinning and inner displacements and each slab's far face, which DFT holds as they are. r²SCAN+rVV10 in our DFT code (PAW, 480 eV, dipole correction) relaxed up to 6 Å on each side of the interface, and the same atoms of each slab alone, for up to three pairs of endings. The values are those of the pair with the highest work of separation less the cost of its two cuts, which is the potential's less what the bare slabs gain in DFT. Band edges are those of the unstrained bulk crystals in HSE06, plus any spin–orbit shift from r²SCAN in VASP, lined up by the atoms' potentials in each slab's middle, and followed to the interface along any field there.", "check_against_measurements": {"summary": "The valence offsets were compared with published measurements on 103 pairs, whatever face was measured, and the conduction offsets on 40, many of them derived from measured gaps. They were 0.91 and 0.93 eV off (root mean square). Half of the valence offsets were within 0.38 eV, but 19 missed by over 1 eV, and the worst by 3.9 eV. Sorted afterwards, those with a face that is said to be made neutral by a partly filled plane, or with a warning of a field, did no better than predicting no change, and those with a gap of over 6 eV were about 1.2 eV off. The work and the dipole are unchecked. About a fifth of the library was added after this comparison: most of its magnets, ordered alloys and semimetals, every crystal of over 24 atoms, and those with Pr, Nd or a noble gas.", "properties": {"valence offset": {"bar": "missed, with a mean error in a change of 0.92 eV, against a bar of 0.35 and 1.76 for predicting no change", "least_change_taken_as_resolved": "0.95 eV"}, "conduction offset": {"bar": "missed, with a mean error in a change of 0.70 eV, against a bar of 0.35 and 1.42 for predicting no change", "least_change_taken_as_resolved": "0.95 eV"}}}, "known_limit": "Our DFT code often warns that a k-mesh, which is shifted off Γ, lacks the crystal's symmetry. For 107 bulk crystals with that warning, the HSE06 gaps were within 0.1 eV of VASP's. Its effect on the slabs is untested.", "warnings": ["Nothing tests how far the two crystals would react in time, or whether this interface could be grown. Other faces, endings or oxygen contents can give very different values."], "caution": "Some of these results are doubtful; see the notes after them.", "substrate": {"formula": "CdSe", "space_group": "F-43m", "lattice_lengths_A": [6.111, 6.111, 6.111], "face": "(100)", "cells_in_the_ending": 2, "outer_planes_before_relaxing": "Cd, Se₂ at 1.5 Å", "on_the_relaxed_bare_face": "each element's outermost atom lies at a depth of 0.0 Å for Cd and 0.1 Å for Se", "hse06_gap_eV": 1.39, "r2scan_rvv10_gap_without_spin_orbit_coupling_eV": 1.01, "spin_orbit_coupling_included": true, "bare_ionisation_energy_eV": 5.83, "bare_electron_affinity_eV": 4.44}, "film": {"formula": "Mg3Sb2", "space_group": "P-3m1", "lattice_lengths_A": [4.559, 4.559, 7.203], "face": "(10-11)", "cells_in_the_ending": 1, "outer_planes_before_relaxing": "Mg, Sb at 0.7 Å, Mg at 1.0 Å, Sb at 1.4 Å", "on_the_relaxed_bare_face": "each element's outermost atom lies at a depth of 0.0 Å for Mg and 0.4 Å for Sb", "note": "The lattice lengths are the unstrained crystal's, and the bare levels the strained film's.", "hse06_gap_eV": 0.52, "r2scan_rvv10_gap_without_spin_orbit_coupling_eV": 0.54, "spin_orbit_coupling_included": true, "bare_ionisation_energy_eV": 3.74, "bare_electron_affinity_eV": 3.23}, "fit": "3 cells of Mg₃Sb₂(10-11) on 6 of CdSe(100), with [2-1-1-3] along [01-1], in 112.0 Å² and 201 atoms; the film is strained by +2.7% and −2.9% in the plane and +0.7% along its normal", "values": {"valence_offset_eV": 1.56, "conduction_offset_eV": 0.69, "work_of_separation_J_per_m2": 0.71, "shortest_distance_across_A": 2.58, "interface_dipole_eV": -0.53, "alignment": "a broken gap (type III), with the lower conduction edge in CdSe and the higher valence edge in Mg₃Sb₂"}, "standard_errors": {"valence_offset_eV": 0.2, "conduction_offset_eV": 0.2, "interface_dipole_eV": 0.2}, "definitions": {"valence_offset_eV": "The film's valence edge less the substrate's.", "conduction_offset_eV": "The film's conduction edge less the substrate's.", "work_of_separation_J_per_m2": "The energy to part the interface into two relaxed slabs, with the film still strained.", "shortest_distance_across_A": "The shortest distance between an atom of the substrate and one of the film.", "interface_dipole_eV": "How far joining raises the film's levels against the substrate's, from where a common vacuum level puts them.", "standard_errors": "Rough allowances for tied endings, a field in a slab, charge in r²SCAN's bands or a semimetal's gap on the k-mesh. They aren't statistical, and leave out the method's own error."}, "search": ["the learned potential PET-MAD, with D3's dispersion, relaxed 32 placings of 2 pairs of endings, and has a work of separation of 0.74 J/m² for this one", "CdSe(100) is made neutral by a partly filled outer plane, and ends, before relaxing and in 2 cells of its face, in Cd, Se₂ at 1.5 Å", "Mg₃Sb₂ ends, before relaxing and in one cell of its face, in Mg, Sb at 0.7 Å, Mg at 1.0 Å, Sb at 1.4 Å"], "other_endings": ["in the same DFT with CdSe ending in Se, Cd₂ at 1.5 Å, which ranks 0.44 J/m² behind: valence offset +1.56 eV, conduction offset +0.69 eV, dipole −1.38 eV and work of separation 0.56 J/m², with a bare ionisation energy of 6.68 eV for CdSe and Mg–Se nearest across (its joined cell's furthest atom, of Se, moved 1.71 Å; less sure, for charge in r²SCAN's own bands, a rearranged joined cell and a rearranged bare slab)"], "bonding": "shortest distance across 2.58 Å (Mg–Se, the film's atom first); contacts within 1.17 times their covalent radii and 0.7 Å of both atoms' shortest: Mg–Se 5.4 per nm² at 2.58–2.88 Å, Sb–Cd 3.6 per nm² at 2.77–3.15 Å, Mg–Cd 5.4 per nm² at 3.11–3.31 Å", "structure": {"cell_A": [[0.0, 8.642, 0.0], [-12.963, -4.321, 0.0], [0.0, 0.0, 60.48]], "symbols": "Cd Se Se Cd Cd Se Se Cd Cd Se Se Cd Cd Se Se Cd Cd Se Se Cd Cd Se Se Cd Cd Se Se Cd Cd Se Se Cd Cd Se Se Cd Cd Se Se Cd Cd Se Se Cd Cd Se Se Cd Cd Se Se Cd Cd Se Se Cd Cd Se Se Cd Cd Se Se Cd Cd Se Se Cd Cd Se Se Cd Cd Se Se Cd Cd Se Se Cd Cd Se Se Cd Cd Se Se Cd Cd Se Se Cd Cd Se Se Cd Mg Sb Mg Sb Mg Mg Sb Mg Sb Mg Mg Sb Mg Sb Mg Mg Sb Mg Sb Mg Mg Sb Mg Sb Mg Mg Sb Mg Sb Mg Mg Sb Mg Sb Mg Mg Sb Mg Sb Mg Mg Sb Mg Sb Mg Mg Sb Mg Sb Mg Mg Sb Mg Sb Mg Mg Sb Mg Sb Mg Mg Sb Mg Sb Mg Mg Sb Mg Sb Mg Mg Sb Mg Sb Mg Mg Sb Mg Sb Mg Mg Sb Mg Sb Mg Mg Sb Mg Sb Mg Mg Sb Mg Sb Mg Mg Sb Mg Sb Mg Mg Sb Mg Sb Mg", "substrate_atoms": 96, "positions_from_the_learned_potential_A": [[-8.65, -0.01, 6.89], [-6.77, 4.32, 7.01], [-10.53, 4.32, 7.01], [-10.81, -2.16, 8.56], [-10.81, 2.16, 8.57], [-8.65, 2.15, 10.11], [-8.65, -2.15, 10.11], [-12.96, 4.32, 11.63], [-8.64, 4.32, 11.63], [-6.48, 4.32, 13.16], [-10.8, 4.32, 13.16], [-6.48, 2.16, 14.69], [-10.8, 2.16, 14.69], [-8.64, 2.16, 16.21], [-8.64, -2.16, 16.21], [-8.64, 0.0, 17.74], [-8.64, 4.32, 17.74], [-6.48, 4.32, 19.27], [-10.8, 4.32, 19.27], [-10.8, -2.16, 20.8], [-10.8, 2.16, 20.8], [-8.64, 2.16, 22.33], [-8.64, -2.16, 22.33], [-8.64, 0.0, 23.85], [-8.64, 4.32, 23.85], [-6.5, 4.22, 25.36], [-10.79, 4.31, 25.4], [-6.63, 2.16, 26.99], [-6.47, 6.45, 26.71], [-8.75, 1.66, 28.54], [-8.56, -2.18, 28.41], [-9.02, 4.12, 29.43], [-0.01, 8.64, 6.89], [-11.09, -0.0, 7.01], [-1.88, 4.32, 7.01], [-2.16, 6.48, 8.56], [-2.17, 2.16, 8.57], [-0.0, 2.15, 10.11], [-0.01, 6.5, 10.11], [-4.32, 4.32, 11.63], [-12.96, -0.0, 11.63], [-10.8, -0.0, 13.16], [-2.16, 4.32, 13.16], [-10.8, -2.16, 14.69], [-2.16, 2.16, 14.69], [-0.0, 2.16, 16.21], [0.0, 6.48, 16.21], [-0.0, 0.0, 17.74], [0.0, 4.32, 17.74], [-10.8, -0.0, 19.27], [-2.16, 4.32, 19.27], [-2.16, 6.48, 20.8], [-2.16, 2.16, 20.8], [0.0, 2.16, 22.33], [0.0, 6.48, 22.33], [-0.0, 0.0, 23.85], [0.0, 4.32, 23.85], [-10.8, 0.09, 25.38], [-2.16, 4.3, 25.42], [-10.71, -2.11, 26.78], [-10.86, 2.2, 26.99], [-12.81, -1.92, 28.34], [-0.13, 6.93, 28.54], [-12.35, 0.38, 29.6], [-4.33, 4.31, 6.89], [-2.45, -0.0, 7.01], [-6.21, -0.0, 7.01], [-6.49, 2.16, 8.56], [-6.49, 6.48, 8.57], [-4.33, 6.47, 10.11], [-4.33, 2.17, 10.11], [-8.64, -0.0, 11.63], [-4.32, -0.0, 11.63], [-2.16, -0.0, 13.16], [-6.48, -0.0, 13.16], [-2.16, 6.48, 14.69], [-6.48, -2.16, 14.69], [-4.32, 6.48, 16.21], [-4.32, 2.16, 16.21], [-4.32, 4.32, 17.74], [-4.32, 0.0, 17.74], [-2.16, -0.0, 19.27], [-6.48, 0.0, 19.27], [-6.48, 2.16, 20.8], [-6.48, 6.48, 20.8], [-4.32, 6.48, 22.33], [-4.32, 2.16, 22.33], [-4.32, 4.32, 23.85], [-4.32, 0.0, 23.85], [-2.16, -0.04, 25.41], [-6.48, 0.04, 25.38], [-2.18, 6.43, 26.94], [-2.11, 2.1, 26.92], [-4.44, 6.38, 28.47], [-4.33, 2.29, 28.37], [-4.99, 0.1, 29.59], [-12.4, -4.08, 53.59], [-1.12, 2.38, 53.21], [-11.63, -0.47, 52.47], [-0.24, 6.38, 52.55], [-1.92, -0.12, 51.71], [-1.21, 2.72, 50.37], [-11.53, -0.87, 49.62], [-0.27, 6.29, 49.45], [-1.94, 0.29, 48.92], [-12.27, -3.31, 48.23], [-11.53, -0.47, 46.85], [-0.26, 6.01, 46.16], [-1.93, 0.11, 45.8], [-12.24, -2.92, 45.44], [-0.97, 3.56, 44.75], [-0.23, 6.4, 43.37], [-1.92, -0.08, 42.68], [-12.23, -3.1, 42.31], [-0.94, 3.95, 41.95], [-11.28, 0.35, 41.26], [-1.89, 0.31, 39.88], [-12.22, -3.29, 39.19], [-0.93, 3.77, 38.83], [-11.24, 0.74, 38.46], [-12.94, 2.9, 37.77], [-12.19, -2.9, 36.39], [-0.9, 3.55, 35.73], [-11.23, 0.54, 35.31], [-12.96, 3.25, 35.03], [-1.67, 1.09, 34.33], [-0.84, 3.9, 32.91], [-11.11, -0.07, 32.06], [-0.65, 7.61, 31.12], [-1.96, 1.54, 31.55], [-12.18, -2.48, 30.78], [-3.76, 1.68, 53.59], [-5.44, 3.82, 53.21], [-2.99, 5.29, 52.47], [-4.56, -0.82, 52.55], [-6.24, 1.32, 51.71], [-5.53, 4.16, 50.37], [-2.89, 4.89, 49.62], [-4.59, -0.91, 49.45], [-6.26, 1.73, 48.92], [-3.63, 2.45, 48.23], [-2.89, 5.29, 46.85], [-4.58, -1.19, 46.16], [-6.25, 1.55, 45.8], [-3.6, 2.84, 45.44], [-5.29, 5.0, 44.75], [-4.55, -0.8, 43.37], [-6.24, 1.36, 42.68], [-3.59, 2.66, 42.31], [-5.26, 5.39, 41.95], [-2.63, 6.11, 41.26], [-6.21, 1.75, 39.88], [-3.58, 2.47, 39.19], [-5.25, 5.21, 38.83], [-2.6, 6.5, 38.46], [-4.3, 0.02, 37.77], [-3.55, 2.86, 36.39], [-5.24, 5.08, 35.72], [-2.5, 6.05, 35.16], [-4.41, 0.53, 35.07], [-6.05, 2.68, 34.14], [-5.51, 5.66, 32.98], [-2.68, 5.83, 32.13], [-3.9, -0.26, 32.47], [-6.54, 3.54, 31.46], [-3.85, 3.56, 30.64], [-8.08, 3.12, 53.59], [-9.76, 5.26, 53.21], [-7.31, -1.91, 52.47], [-8.89, 0.62, 52.55], [-10.56, 2.76, 51.71], [-9.85, -3.04, 50.37], [-7.21, -2.31, 49.62], [-8.91, 0.53, 49.45], [-10.58, 3.17, 48.92], [-7.95, 3.89, 48.23], [-7.21, -1.91, 46.85], [-8.9, 0.25, 46.16], [-10.57, 2.99, 45.8], [-7.92, 4.28, 45.44], [-9.61, -2.2, 44.75], [-8.87, 0.64, 43.37], [-10.56, 2.8, 42.68], [-7.91, 4.1, 42.31], [-9.58, -1.81, 41.95], [-6.95, -1.09, 41.26], [-10.53, 3.19, 39.88], [-7.9, 3.91, 39.19], [-9.57, -1.99, 38.83], [-6.92, -0.7, 38.46], [-8.62, 1.46, 37.77], [-7.87, 4.3, 36.39], [-9.54, -2.22, 35.42], [-7.01, -0.72, 35.53], [-8.6, 1.78, 35.0], [-10.34, 3.87, 34.31], [-9.39, -2.28, 32.48], [-6.72, -0.55, 31.83], [-8.74, 1.59, 31.37], [-10.76, 3.9, 31.57], [-6.53, 5.96, 30.0]], "relaxed_positions_A": [[-8.65, -0.01, 6.89], [-6.77, 4.32, 7.01], [-10.53, 4.32, 7.01], [-10.81, -2.16, 8.56], [-10.81, 2.16, 8.57], [-8.65, 2.15, 10.11], [-8.65, -2.15, 10.11], [-12.96, 4.32, 11.63], [-8.64, 4.32, 11.63], [-6.48, 4.32, 13.16], [-10.8, 4.32, 13.16], [-6.48, 2.16, 14.69], [-10.8, 2.16, 14.69], [-8.64, 2.16, 16.21], [-8.64, -2.16, 16.21], [-8.64, 0.0, 17.74], [-8.64, 4.32, 17.74], [-6.48, 4.32, 19.27], [-10.8, 4.32, 19.27], [-10.8, -2.16, 20.8], [-10.8, 2.16, 20.8], [-8.64, 2.16, 22.33], [-8.64, -2.16, 22.33], [-8.64, 0.0, 23.85], [-8.64, 4.32, 23.85], [-6.5, 4.23, 25.35], [-10.79, 4.31, 25.38], [-6.62, 2.16, 27.0], [-6.48, 6.46, 26.71], [-8.74, 1.62, 28.51], [-8.56, -2.22, 28.41], [-8.96, 4.06, 29.49], [-0.01, 8.64, 6.89], [-11.09, -0.0, 7.01], [-1.88, 4.32, 7.01], [-2.16, 6.48, 8.56], [-2.17, 2.16, 8.57], [-0.0, 2.15, 10.11], [-0.01, 6.5, 10.11], [-4.32, 4.32, 11.63], [-12.96, 0.0, 11.63], [-10.8, 0.0, 13.16], [-2.16, 4.32, 13.16], [-10.8, -2.16, 14.69], [-2.16, 2.16, 14.69], [0.0, 2.16, 16.21], [0.0, 6.48, 16.21], [0.0, 0.0, 17.74], [0.0, 4.32, 17.74], [-10.8, 0.0, 19.27], [-2.16, 4.32, 19.27], [-2.16, 6.48, 20.8], [-2.16, 2.16, 20.8], [0.0, 2.16, 22.33], [0.0, 6.48, 22.33], [0.0, 0.0, 23.85], [0.0, 4.32, 23.85], [-10.8, 0.09, 25.37], [-2.16, 4.29, 25.4], [-10.7, -2.12, 26.79], [-10.83, 2.21, 26.99], [-12.83, -1.93, 28.32], [-0.11, 6.94, 28.49], [-12.32, 0.38, 29.54], [-4.33, 4.31, 6.89], [-2.45, -0.0, 7.01], [-6.21, -0.0, 7.01], [-6.49, 2.16, 8.56], [-6.49, 6.48, 8.57], [-4.33, 6.47, 10.11], [-4.33, 2.17, 10.11], [-8.64, 0.0, 11.63], [-4.32, 0.0, 11.63], [-2.16, 0.0, 13.16], [-6.48, 0.0, 13.16], [-2.16, 6.48, 14.69], [-6.48, -2.16, 14.69], [-4.32, 6.48, 16.21], [-4.32, 2.16, 16.21], [-4.32, 4.32, 17.74], [-4.32, 0.0, 17.74], [-2.16, 0.0, 19.27], [-6.48, 0.0, 19.27], [-6.48, 2.16, 20.8], [-6.48, 6.48, 20.8], [-4.32, 6.48, 22.33], [-4.32, 2.16, 22.33], [-4.32, 4.32, 23.85], [-4.32, 0.0, 23.85], [-2.16, -0.05, 25.39], [-6.48, 0.05, 25.36], [-2.19, 6.42, 26.94], [-2.13, 2.09, 26.92], [-4.43, 6.38, 28.45], [-4.33, 2.3, 28.36], [-4.98, 0.1, 29.6], [-12.39, -4.06, 53.66], [-1.11, 2.4, 53.28], [-11.62, -0.45, 52.54], [-0.23, 6.4, 52.62], [-1.91, -0.1, 51.78], [-1.2, 2.74, 50.44], [-11.52, -0.85, 49.69], [-0.26, 6.31, 49.52], [-1.93, 0.31, 49.0], [-12.26, -3.29, 48.3], [-11.52, -0.44, 46.93], [-0.25, 6.03, 46.23], [-1.92, 0.13, 45.87], [-12.23, -2.9, 45.51], [-0.96, 3.58, 44.82], [-0.22, 6.43, 43.44], [-1.91, -0.06, 42.75], [-12.22, -3.08, 42.39], [-0.93, 3.97, 42.02], [-11.27, 0.37, 41.33], [-1.88, 0.34, 39.95], [-12.21, -3.27, 39.26], [-0.92, 3.79, 38.9], [-11.23, 0.76, 38.54], [-12.93, 2.92, 37.84], [-12.18, -2.88, 36.47], [-0.9, 3.55, 35.75], [-11.23, 0.58, 35.42], [-12.96, 3.27, 35.1], [-1.67, 1.09, 34.37], [-0.86, 3.91, 32.94], [-11.14, -0.06, 32.02], [-0.66, 7.62, 31.07], [-1.98, 1.55, 31.56], [-12.2, -2.48, 30.77], [-3.75, 1.7, 53.66], [-5.43, 3.84, 53.28], [-2.98, 5.31, 52.54], [-4.55, -0.8, 52.62], [-6.23, 1.35, 51.78], [-5.52, 4.18, 50.44], [-2.88, 4.91, 49.69], [-4.58, -0.89, 49.52], [-6.25, 1.75, 49.0], [-3.62, 2.47, 48.3], [-2.88, 5.32, 46.93], [-4.57, -1.17, 46.23], [-6.24, 1.57, 45.87], [-3.59, 2.86, 45.51], [-5.28, 5.02, 44.82], [-4.54, -0.77, 43.44], [-6.23, 1.38, 42.75], [-3.58, 2.68, 42.39], [-5.25, 5.42, 42.02], [-2.62, 6.13, 41.33], [-6.2, 1.78, 39.95], [-3.57, 2.49, 39.26], [-5.24, 5.23, 38.9], [-2.59, 6.53, 38.54], [-4.29, 0.04, 37.84], [-3.54, 2.89, 36.47], [-5.24, 5.08, 35.72], [-2.49, 6.07, 35.2], [-4.4, 0.55, 35.13], [-6.07, 2.68, 34.16], [-5.48, 5.67, 32.98], [-2.67, 5.85, 32.1], [-3.9, -0.25, 32.53], [-6.57, 3.55, 31.47], [-3.85, 3.57, 30.64], [-8.07, 3.14, 53.66], [-9.75, 5.28, 53.28], [-7.3, -1.89, 52.54], [-8.88, 0.64, 52.62], [-10.55, 2.79, 51.78], [-9.84, -3.02, 50.44], [-7.2, -2.29, 49.69], [-8.9, 0.55, 49.52], [-10.57, 3.2, 49.0], [-7.94, 3.91, 48.3], [-7.2, -1.88, 46.93], [-8.89, 0.27, 46.23], [-10.56, 3.01, 45.87], [-7.91, 4.31, 45.51], [-9.6, -2.18, 44.82], [-8.86, 0.67, 43.44], [-10.55, 2.82, 42.75], [-7.9, 4.12, 42.39], [-9.57, -1.79, 42.02], [-6.94, -1.07, 41.33], [-10.52, 3.22, 39.95], [-7.89, 3.93, 39.26], [-9.56, -1.97, 38.9], [-6.91, -0.68, 38.54], [-8.61, 1.48, 37.84], [-7.86, 4.33, 36.47], [-9.53, -2.24, 35.43], [-7.0, -0.75, 35.61], [-8.59, 1.77, 35.07], [-10.34, 3.84, 34.32], [-9.44, -2.28, 32.5], [-6.69, -0.54, 31.82], [-8.77, 1.55, 31.39], [-10.79, 3.9, 31.57], [-6.52, 5.97, 29.98]], "largest_force_eV_per_A": 0.027}, "notes_on_the_results": {"warnings": ["CdSe's bare levels, and so the dipole, are those of its partly filled plane, and may be far from a real surface's. So may the line-up, where the crystals hardly bond.", "In r²SCAN's narrower gaps the two crystals' bands overlap, so charge that passes between them may make the offsets too small.", "The joined cell has rearranged, moving an atom of Mg in Mg₃Sb₂ by 1.6 Å, and another search could end elsewhere.", "Alone, the slab of CdSe has rearranged, moving an atom of Cd by 1.4 Å. Its bare levels are that slab's, and the work is measured against it."]}, "run_times": ["structure search with the learned potential PET-MAD and D3 (201 atoms): 331 s on 16 vCPUs (AMD EPYC).", "r²SCAN+rVV10 potentials and edges of a bulk crystal in our DFT code, 2 runs (2 to 5 atoms): 6 to 9 s each on 16 vCPUs (AMD EPYC, Intel Xeon).", "HSE06 band edges of a bulk crystal in our DFT code, 2 runs (2 to 5 atoms): 8 to 11 s each on 16 vCPUs (AMD EPYC, Intel Xeon).", "r²SCAN+rVV10 relaxation of a slab in our DFT code, 5 runs (96 to 201 atoms): 214 to 1,731 s each on 16 vCPUs (Intel Xeon).", "r²SCAN+rVV10 single point of a slab in our DFT code, 5 runs (96 to 201 atoms): 132 to 1,190 s each on 16 vCPUs (Intel Xeon)."]}